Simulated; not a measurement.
{"series": "added HX (1.3 per nm², or 2/3 for each (1×1) cell of the unreconstructed face), on β-Si₃N₄(0001) with 6.0 NH₂ and 6.0 NH per nm²", "what_changes": "the halogen X", "about": "These values are gathered from the members' own records, and the series may have further members that aren't given here. A pair of members is compared in the methods that have both. The methods disagree on it if two put it in opposite orders, each by more than any stated margin, and it's otherwise too close to tell if one is within that margin. Signs are counted likewise. A percentage is null where the mean size is within the margin. Agreement between methods doesn't show that they're right.", "quantities": [{"quantity": "the mean energy of HX(g) → HX(surface, split or whole), in eV", "methods_and_checks": ["r²SCAN+rVV10, on the lowest structures that a search on learned potentials and DFT's relaxations found. A mean or a change counts from the starting surface. RPBE, rev-vdW-DF2 and HSE06 are single points on the r²SCAN+rVV10 structures and lattice, and of those only rev-vdW-DF2 has dispersion. The cell keeps the untreated lattice, so a modified layer can be strained. Energies have no zero-point, thermal or spin–orbit terms, and none is a barrier. These values haven't been checked against measurements."], "members": [{"member": "F", "note": "The added atoms lie on the surface, and break none of its back bonds. Still whole: 0 of the 2 HF. Formed, and still on the surface: 2 NH₃.", "r²SCAN+rVV10": -1.46, "RPBE": -1.22, "rev-vdW-DF2": -1.33, "HSE06": -1.29}, {"member": "Cl", "note": "The added atoms lie on the surface, and break none of its back bonds. Still whole: 0 of the 2 HCl. Formed, and still on the surface: 2 NH₃ (2 bonded to an atom of the surface).", "r²SCAN+rVV10": -1.15, "RPBE": -0.59, "rev-vdW-DF2": -1.06, "HSE06": -0.89}], "agreement": {"margin": 0.03, "all methods": {"on_each_member's_sign": {"agree": 2, "disagree": 0}, "on_each_pair's_order": {"agree": 1, "disagree": 0}}, "RPBE against r²SCAN+rVV10": {"on_each_member's_sign": {"agree": 2, "disagree": 0}, "on_each_pair's_order": {"agree": 1, "disagree": 0}, "mean_difference": 0.4, "mean_absolute_difference_as_percent_of_the_mean_size": 30.7, "mean_absolute_difference_in_changes_between_members_as_percent_of_their_mean_size": 103.2}, "rev-vdW-DF2 against r²SCAN+rVV10": {"on_each_member's_sign": {"agree": 2, "disagree": 0}, "on_each_pair's_order": {"agree": 1, "disagree": 0}, "mean_difference": 0.11, "mean_absolute_difference_as_percent_of_the_mean_size": 8.4, "mean_absolute_difference_in_changes_between_members_as_percent_of_their_mean_size": 12.9}, "HSE06 against r²SCAN+rVV10": {"on_each_member's_sign": {"agree": 2, "disagree": 0}, "on_each_pair's_order": {"agree": 1, "disagree": 0}, "mean_difference": 0.215, "mean_absolute_difference_as_percent_of_the_mean_size": 16.5, "mean_absolute_difference_in_changes_between_members_as_percent_of_their_mean_size": 29.0}}}, {"quantity": "the rise of the vacuum level over the slab's inside, in eV", "methods_and_checks": ["r²SCAN+rVV10, on the lowest structures that a search on learned potentials and DFT's relaxations found. A mean or a change counts from the starting surface. RPBE, rev-vdW-DF2 and HSE06 are single points on the r²SCAN+rVV10 structures and lattice, and of those only rev-vdW-DF2 has dispersion. The cell keeps the untreated lattice, so a modified layer can be strained. Energies have no zero-point, thermal or spin–orbit terms, and none is a barrier. These values haven't been checked against measurements."], "members": [{"member": "F", "r²SCAN+rVV10": 0.2, "RPBE": 0.2, "rev-vdW-DF2": 0.19, "HSE06": 0.22}, {"member": "Cl", "r²SCAN+rVV10": 1.72, "RPBE": 1.69, "rev-vdW-DF2": 1.67, "HSE06": 1.75}], "agreement": {"margin": 0.03, "all methods": {"on_each_member's_sign": {"agree": 2, "disagree": 0}, "on_each_pair's_order": {"agree": 1, "disagree": 0}}, "RPBE against r²SCAN+rVV10": {"on_each_member's_sign": {"agree": 2, "disagree": 0}, "on_each_pair's_order": {"agree": 1, "disagree": 0}, "mean_difference": -0.015, "mean_absolute_difference_as_percent_of_the_mean_size": 1.6, "mean_absolute_difference_in_changes_between_members_as_percent_of_their_mean_size": 2.0}, "rev-vdW-DF2 against r²SCAN+rVV10": {"on_each_member's_sign": {"agree": 2, "disagree": 0}, "on_each_pair's_order": {"agree": 1, "disagree": 0}, "mean_difference": -0.03, "mean_absolute_difference_as_percent_of_the_mean_size": 3.1, "mean_absolute_difference_in_changes_between_members_as_percent_of_their_mean_size": 2.6}, "HSE06 against r²SCAN+rVV10": {"on_each_member's_sign": {"agree": 2, "disagree": 0}, "on_each_pair's_order": {"agree": 1, "disagree": 0}, "mean_difference": 0.025, "mean_absolute_difference_as_percent_of_the_mean_size": 2.6, "mean_absolute_difference_in_changes_between_members_as_percent_of_their_mean_size": 0.7}}}, {"quantity": "the energy to take off NH₃(g), in eV", "methods_and_checks": ["r²SCAN+rVV10. Each value is one local removal from the lowest structure that a search found, with ligands from within 5 Å. What stays behind was only relaxed, so a value is an upper bound, and can jump by several eV between members with the atom that was within reach and how well its hole heals. All the methods share those structures, so their agreement doesn't make such a jump a trend in etching. None has been checked against a measurement. RPBE, rev-vdW-DF2 and HSE06 are single points on the r²SCAN+rVV10 structures and lattice, and of those only rev-vdW-DF2 has dispersion. The cell keeps the untreated lattice, so a modified layer can be strained. Energies have no zero-point, thermal or spin–orbit terms, and none is a barrier."], "members": [{"member": "F", "note": "Bonds cut: none. It had 3 of its 3 ligands already.", "r²SCAN+rVV10": 0.45, "RPBE": 0.06, "rev-vdW-DF2": 0.41, "HSE06": 0.25}, {"member": "Cl", "note": "Bonds cut: 1 Si–N. It had 3 of its 3 ligands already.", "r²SCAN+rVV10": 0.87, "RPBE": 0.33, "rev-vdW-DF2": 0.82, "HSE06": 0.67}], "agreement": {"margin": 0.03, "all methods": {"on_each_member's_sign": {"agree": 2, "disagree": 0}, "on_each_pair's_order": {"agree": 1, "disagree": 0}}, "RPBE against r²SCAN+rVV10": {"on_each_member's_sign": {"agree": 2, "disagree": 0}, "on_each_pair's_order": {"agree": 1, "disagree": 0}, "mean_difference": -0.465, "mean_absolute_difference_as_percent_of_the_mean_size": 70.5, "mean_absolute_difference_in_changes_between_members_as_percent_of_their_mean_size": 35.7}, "rev-vdW-DF2 against r²SCAN+rVV10": {"on_each_member's_sign": {"agree": 2, "disagree": 0}, "on_each_pair's_order": {"agree": 1, "disagree": 0}, "mean_difference": -0.045, "mean_absolute_difference_as_percent_of_the_mean_size": 6.8, "mean_absolute_difference_in_changes_between_members_as_percent_of_their_mean_size": 2.4}, "HSE06 against r²SCAN+rVV10": {"on_each_member's_sign": {"agree": 2, "disagree": 0}, "on_each_pair's_order": {"agree": 1, "disagree": 0}, "mean_difference": -0.2, "mean_absolute_difference_as_percent_of_the_mean_size": 30.3, "mean_absolute_difference_in_changes_between_members_as_percent_of_their_mean_size": 0.0}}}]}